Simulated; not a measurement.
{"material": "P6₃/mmc Nb₂GaC(0001) on 6H SiC(0001)B", "family": "metals on semiconductors and insulators", "design": {"substrate": "SiC 6H", "film": "Nb2GaC", "fit": 1}, "method": "One abrupt interface between two stoichiometric slabs in vacuum, at 0 K, with the film strained to the substrate. Each crystal was relaxed beforehand in r²SCAN+rVV10 in VASP. The learned potential PET-MAD ranked its faces and endings, and with D3 chose the arrangement, and but for a ferromagnet set the film's thinning and inner displacements and each slab's far face, which DFT holds as they are. r²SCAN+rVV10 in our DFT code (PAW, 480 eV, dipole correction) relaxed up to 6 Å on each side of the interface, and the same atoms of each slab alone, for up to three pairs of endings. The values are those of the pair with the highest work of separation less what its two cuts cost in the potential. Band edges are those of the unstrained bulk crystals in HSE06, plus any spin–orbit shift from r²SCAN in VASP, lined up by the atoms' potentials in each slab's middle, and followed to the interface along any field there.", "check_against_measurements": {"summary": "The barriers were compared with published measurements on 249 pairs, whatever face was measured and with a pair's two barriers related by its measured gap, and were 0.45 eV off for electrons and 0.53 for holes (root mean square), with the largest misses on wide gaps. Their differences between two substrates under one metal beat predicting none, though for electrons only narrowly without the gaps of over 5 eV, but those between two metals on one substrate didn't: they were 0.44 eV off against 0.38, though 70% of those measured at 0.2 eV or more had the right sign. The works were compared with those of 62 pairs, mostly from liquid drops on ceramics or glass and then raised by 28% (the median by which the solid metals' calculated surface energies exceed their liquids' measured surface tensions), and were 0.76 J/m² too high on average, most of all on nitrides, SiC and diamond, and their differences were worse than predicting none (1.04 against 0.54 J/m²). The dipole is unchecked. Where two metals' barriers were calculated to differ by 0.65 eV or more, the measured difference was typically a third of that, so a ranking of metals is the calculation's, and may not hold in real contacts. The 25 electron barriers that were calculated at 0.6 eV or less, with 1.5 eV or more for holes, were 0.5 eV too low on average. About a fifth of the library was added after this comparison: most of its magnets, ordered alloys and semimetals, every crystal of over 24 atoms, and those with Pr, Nd or a noble gas. Eleven electron barriers with those metals, seven of them Cr's, were then 0.77 eV off, or 0.43 without Cr on BN, which was 2.2 eV too low. Three more were stopped unfinished.", "properties": {"electron barrier": {"bar": "missed, with an error in a change of substrate of 0.63 eV, against a bar of 0.40 and 1.31 for predicting no change", "least_change_taken_as_resolved": "0.65 eV"}, "hole barrier": {"bar": "missed, with an error in a change of substrate of 0.80 eV, against a bar of 0.40 and 1.71 for predicting no change", "least_change_taken_as_resolved": "0.8 eV"}}, "failed": {"a barrier's change between two metals on one substrate": "an error of 0.44 eV, against a bar of 0.40 and 0.38 for predicting no change", "work of separation": "an error in a change of 1.04 J/m², against a bar of 0.45 and 0.54 for predicting no change"}}, "known_limit": "Against measurements of liquid metals on crystals with a gap, this method's works of separation did worse than predicting no change. They are those of ideal, clean faces, and can be many times the measured ones, above all on diamond, SiC and nitrides.", "warnings": ["Nothing tests whether the two crystals would react, or whether this interface could be grown. Other faces, endings or oxygen contents can give very different values."], "caution": "Some of these results are doubtful; see the notes after them.", "substrate": {"formula": "SiC", "space_group": "P6_3mc (6H)", "lattice_lengths_A": [3.074, 3.074, 15.086], "face": "(0001)B", "cells_in_the_ending": 4, "outer_planes_before_relaxing": "C₃, Si₄ at 0.6 Å, C₄ at 2.5 Å", "hse06_gap_eV": 2.91, "spin_orbit_coupling_included": false, "bare_ionisation_energy_eV": 7.38, "bare_electron_affinity_eV": 4.46}, "film": {"formula": "Nb2GaC", "space_group": "P6_3/mmc", "lattice_lengths_A": [3.126, 3.126, 13.54], "face": "(0001)", "cells_in_the_ending": 1, "outer_planes_before_relaxing": "Nb, C at 1.2 Å, Nb at 2.5 Å", "bare_work_function_eV": 4.84}, "fit": "4 cells of Nb₂GaC(0001) on 4 of SiC(0001)B, with [1-210] along [11-20], in 32.7 Å² and 104 atoms; the film is strained by −1.7% and −1.7% in the plane and +1.5% along its normal", "values": {"electron_barrier_eV": 0.63, "hole_barrier_eV": 2.28, "work_of_separation_J_per_m2": 5.67, "shortest_distance_across_A": 2.38, "interface_dipole_eV": -0.25}, "standard_errors": {"electron_barrier_eV": 0.05, "hole_barrier_eV": 0.05}, "definitions": {"electron_barrier_eV": "The substrate's conduction edge less the Fermi level.", "hole_barrier_eV": "The Fermi level less the substrate's valence edge.", "work_of_separation_J_per_m2": "The energy to part the interface into two relaxed slabs, with the film still strained.", "shortest_distance_across_A": "The shortest distance between an atom of the substrate and one of the film.", "interface_dipole_eV": "How far joining raises the film's levels against the substrate's, from where a common vacuum level puts them.", "standard_errors": "Rough allowances for tied endings, a field in a slab or charge in r²SCAN's bands. They aren't statistical, and leave out the method's own error."}, "search": ["the learned potential PET-MAD, with D3's dispersion, relaxed 96 placings of 6 pairs of endings, and has a work of separation of 6.12 J/m² for this one", "SiC(0001)B is made neutral by a partly filled outer plane, and ends, before relaxing and in 4 cells of its face, in C₃, Si₄ at 0.6 Å, C₄ at 2.5 Å", "Nb₂GaC ends, before relaxing and in one cell of its face, in Nb, C at 1.2 Å, Nb at 2.5 Å"], "other_endings": [], "bonding": "shortest distance across 2.38 Å (Nb–C, the film's atom first); contacts within 1.17 times their covalent radii and 0.7 Å of both atoms' shortest: Nb–C 27.5 per nm² at 2.38–2.45 Å, Nb–Si 36.7 per nm² at 2.75–2.89 Å", "structure": {"cell_A": [[6.149, 0.0, 0.0], [-3.074, 5.325, 0.0], [0.0, 0.0, 48.0]], "symbols": "C Si Si Si Si C C C C Si Si Si Si C C C C Si Si Si Si C C C C Si Si Si Si C C C C Si Si Si Si C C C C Si Si Si Si C C C C Si Si Si Si C C C C Si Si Si Si C C C C Si Si Si Si C C C Ga Nb C Nb Ga Nb C Nb Ga Nb C Nb Ga Nb C Nb Ga Nb C Nb Ga Nb C Nb Ga Nb C Nb Ga Nb C Nb", "substrate_atoms": 72, "positions_from_the_learned_potential_A": [[-1.54, 4.44, 6.66], [4.61, 0.89, 7.3], [3.13, 3.59, 7.55], [1.54, 0.82, 7.55], [-0.06, 3.59, 7.55], [1.54, 4.45, 8.01], [3.09, 1.77, 8.01], [-1.54, 4.44, 8.37], [-0.01, 1.77, 8.01], [1.54, 4.44, 9.98], [3.08, 1.77, 9.98], [-1.54, 4.44, 10.15], [-0.01, 1.77, 9.98], [6.13, 0.01, 10.63], [4.61, 2.64, 10.63], [3.09, 0.01, 10.63], [1.54, 2.66, 10.58], [0.0, 0.0, 12.53], [-1.54, 2.66, 12.53], [3.07, -0.0, 12.53], [1.54, 2.66, 12.53], [1.54, 4.44, 13.16], [3.07, 1.77, 13.16], [-1.54, 4.44, 13.16], [-0.0, 1.77, 13.16], [1.54, 4.44, 15.04], [3.07, 1.77, 15.04], [-1.54, 4.44, 15.04], [-0.0, 1.77, 15.04], [4.61, 0.89, 15.67], [3.07, 3.55, 15.67], [1.54, 0.89, 15.67], [-0.0, 3.55, 15.67], [4.61, 0.89, 17.55], [3.07, 3.55, 17.55], [1.54, 0.89, 17.55], [-0.0, 3.55, 17.55], [0.0, 0.0, 18.18], [-1.54, 2.66, 18.18], [3.07, -0.0, 18.18], [1.54, 2.66, 18.18], [0.0, 0.0, 20.07], [-1.54, 2.66, 20.07], [3.07, -0.0, 20.07], [1.54, 2.66, 20.07], [4.61, 0.89, 20.7], [3.07, 3.55, 20.7], [1.54, 0.89, 20.7], [-0.0, 3.55, 20.7], [4.61, 0.89, 22.59], [3.07, 3.55, 22.59], [1.54, 0.89, 22.59], [-0.0, 3.55, 22.59], [1.54, 4.44, 23.21], [3.07, 1.77, 23.22], [-1.54, 4.44, 23.22], [0.0, 1.77, 23.22], [1.54, 4.44, 25.08], [3.07, 1.77, 25.09], [-1.54, 4.44, 25.09], [0.0, 1.77, 25.08], [3.06, 5.31, 25.72], [4.61, 2.66, 25.67], [0.01, 5.31, 25.72], [1.54, 2.68, 25.72], [3.04, 5.3, 27.61], [4.61, 2.66, 27.51], [0.04, 5.31, 27.61], [1.54, 2.71, 27.61], [3.09, 1.78, 28.19], [-1.54, 4.43, 28.19], [-0.01, 1.78, 28.19], [-0.0, 5.32, 41.34], [-0.01, 3.55, 39.2], [-1.55, 4.43, 37.96], [-0.01, 5.32, 36.71], [-0.01, 3.55, 34.52], [0.01, 5.31, 32.34], [-1.54, 4.45, 31.1], [0.01, 3.56, 29.77], [4.61, 2.66, 41.34], [4.6, 0.88, 39.2], [3.07, 1.77, 37.96], [4.6, 2.66, 36.71], [4.6, 0.88, 34.52], [4.61, 2.66, 32.29], [3.05, 1.76, 31.1], [4.61, 0.88, 29.77], [3.07, 5.32, 41.34], [3.07, 3.55, 39.2], [1.53, 4.43, 37.96], [3.07, 5.32, 36.71], [3.07, 3.55, 34.52], [3.06, 5.32, 32.34], [1.53, 4.43, 31.05], [3.06, 3.56, 29.77], [1.53, 2.66, 41.34], [1.53, 0.88, 39.2], [-0.01, 1.77, 37.96], [1.53, 2.66, 36.71], [1.53, 0.88, 34.52], [1.53, 2.67, 32.34], [0.01, 1.76, 31.1], [1.53, 0.89, 29.82]], "relaxed_positions_A": [[-1.54, 4.44, 6.66], [4.61, 0.89, 7.3], [3.13, 3.59, 7.55], [1.54, 0.82, 7.55], [-0.06, 3.59, 7.55], [1.54, 4.45, 8.01], [3.09, 1.77, 8.01], [-1.54, 4.44, 8.37], [-0.01, 1.77, 8.01], [1.54, 4.44, 9.98], [3.08, 1.77, 9.98], [-1.54, 4.44, 10.15], [-0.01, 1.77, 9.98], [6.13, 0.01, 10.63], [4.61, 2.64, 10.63], [3.09, 0.01, 10.63], [1.54, 2.66, 10.58], [0.0, 0.0, 12.53], [-1.54, 2.66, 12.53], [3.07, 0.0, 12.53], [1.54, 2.66, 12.53], [1.54, 4.44, 13.16], [3.07, 1.77, 13.16], [-1.54, 4.44, 13.16], [0.0, 1.77, 13.16], [1.54, 4.44, 15.04], [3.07, 1.77, 15.04], [-1.54, 4.44, 15.04], [0.0, 1.77, 15.04], [4.61, 0.89, 15.67], [3.07, 3.55, 15.67], [1.54, 0.89, 15.67], [0.0, 3.55, 15.67], [4.61, 0.89, 17.55], [3.07, 3.55, 17.55], [1.54, 0.89, 17.55], [0.0, 3.55, 17.55], [0.0, 0.0, 18.18], [-1.54, 2.66, 18.18], [3.07, 0.0, 18.18], [1.54, 2.66, 18.18], [0.0, 0.0, 20.07], [-1.54, 2.66, 20.07], [3.07, 0.0, 20.07], [1.54, 2.66, 20.07], [4.61, 0.89, 20.7], [3.07, 3.55, 20.7], [1.54, 0.89, 20.7], [0.0, 3.55, 20.7], [4.61, 0.89, 22.59], [3.07, 3.55, 22.59], [1.54, 0.89, 22.59], [0.0, 3.55, 22.59], [1.54, 4.44, 23.2], [3.07, 1.77, 23.21], [-1.54, 4.44, 23.21], [0.0, 1.77, 23.21], [1.54, 4.44, 25.08], [3.07, 1.77, 25.1], [-1.54, 4.45, 25.1], [0.01, 1.77, 25.1], [3.06, 5.32, 25.73], [4.61, 2.66, 25.66], [0.01, 5.32, 25.73], [1.54, 2.68, 25.73], [3.01, 5.29, 27.64], [4.61, 2.66, 27.51], [0.06, 5.29, 27.64], [1.54, 2.74, 27.64], [3.1, 1.79, 28.18], [-1.54, 4.41, 28.18], [-0.02, 1.79, 28.19], [0.01, 5.33, 41.35], [0.0, 3.55, 39.22], [-1.53, 4.43, 37.97], [0.0, 5.32, 36.72], [0.0, 3.55, 34.53], [0.01, 5.32, 32.35], [-1.53, 4.47, 31.11], [0.01, 3.55, 29.78], [4.62, 2.66, 41.35], [4.61, 0.88, 39.22], [3.08, 1.77, 37.97], [4.61, 2.66, 36.72], [4.61, 0.89, 34.53], [4.61, 2.66, 32.3], [3.05, 1.75, 31.11], [4.62, 0.88, 29.78], [3.08, 5.33, 41.35], [3.08, 3.55, 39.22], [1.54, 4.43, 37.97], [3.08, 5.32, 36.72], [3.08, 3.55, 34.53], [3.07, 5.32, 32.35], [1.54, 4.43, 31.04], [3.07, 3.55, 29.78], [1.54, 2.66, 41.35], [1.54, 0.88, 39.22], [0.0, 1.77, 37.97], [1.54, 2.66, 36.72], [1.54, 0.89, 34.53], [1.54, 2.66, 32.35], [0.03, 1.76, 31.11], [1.53, 0.89, 29.85]], "largest_force_eV_per_A": 0.04}, "notes_on_the_results": {"warnings": ["The slab of SiC carries a field, by which its levels are put 0.33 eV higher at the interface than in its middle. The values are less sure for that.", "Alone, the slab of SiC has states deep in its gap, as a face that isn't fully reconstructed does. Its bare levels, the dipole and the work may therefore be far from a real surface's."]}, "run_times": ["structure search with the learned potential PET-MAD and D3 (104 atoms): 328 s on 16 vCPUs (AMD EPYC).", "r²SCAN+rVV10 potentials and edges of a bulk crystal in our DFT code (12 atoms): 10 s on 16 vCPUs (AMD EPYC).", "HSE06 band edges of a bulk crystal in our DFT code (12 atoms): 13 s on 16 vCPUs (Intel Xeon).", "r²SCAN+rVV10 relaxation of a slab in our DFT code, 3 runs (32 to 104 atoms): 39 to 553 s each on 16 vCPUs (AMD EPYC, Intel Xeon).", "r²SCAN+rVV10 single point of a slab in our DFT code, 3 runs (32 to 104 atoms): 22 to 190 s each on 16 vCPUs (AMD EPYC, Intel Xeon)."]}